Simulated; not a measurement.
{"material": "R-3m CuAlO₂(01-12) on P-43n Ag₃PO₄(110)", "family": "junctions of semiconductors and insulators", "design": {"substrate": "Ag3PO4", "film": "CuAlO2", "fit": 1}, "method": "One abrupt interface between two stoichiometric slabs in vacuum, at 0 K, with the film strained to the substrate. Indices are on the axes of each space group's standard setting. Each crystal was relaxed beforehand in r²SCAN+rVV10 in VASP. The learned potential PET-MAD ranked its faces and endings, and with D3 chose the arrangement, and but for magnetic metals and some other magnets set the film's thinning and inner displacements and each slab's far face, which DFT holds as they are. r²SCAN+rVV10 in our DFT code (PAW, 480 eV, dipole correction) relaxed up to 6 Å on each side of the interface, and the same atoms of each slab alone, for up to three pairs of endings. The values are those of the pair with the highest work of separation less the cost of its two cuts, which is the potential's less what the bare slabs gain in DFT. Band edges are those of the unstrained bulk crystals in HSE06, plus any spin–orbit shift from r²SCAN in VASP, lined up by the atoms' potentials in each slab's middle, and followed to the interface along any field there.", "check_against_measurements": {"summary": "The valence offsets were compared with published measurements on 103 pairs, whatever face was measured, and the conduction offsets on 40, many of them derived from measured gaps. They were 0.91 and 0.93 eV off (root mean square). Half of the valence offsets were within 0.38 eV, but 19 missed by over 1 eV, and the worst by 3.9 eV. Sorted afterwards, those with a face that is said to be made neutral by a partly filled plane, or with a warning of a field, did no better than predicting no change, and those with a gap of over 6 eV were about 1.2 eV off. The work and the dipole are unchecked. About a fifth of the library was added after this comparison: most of its magnets, ordered alloys and semimetals, every crystal of over 24 atoms, and those with Pr, Nd or a noble gas.", "properties": {"valence offset": {"bar": "missed, with a mean error in a change of 0.92 eV, against a bar of 0.35 and 1.76 for predicting no change", "least_change_taken_as_resolved": "0.95 eV"}, "conduction offset": {"bar": "missed, with a mean error in a change of 0.70 eV, against a bar of 0.35 and 1.42 for predicting no change", "least_change_taken_as_resolved": "0.95 eV"}}}, "known_limit": "Our DFT code often warns that a k-mesh, which is shifted off Γ, lacks the crystal's symmetry. For 107 bulk crystals with that warning, the HSE06 gaps were within 0.1 eV of VASP's. Its effect on the slabs is untested.", "warnings": ["Nothing tests how far the two crystals would react in time, or whether this interface could be grown. Other faces, endings or oxygen contents can give very different values."], "caution": "Some of these results are doubtful; see the notes after them.", "substrate": {"formula": "Ag3PO4", "space_group": "P-43n", "lattice_lengths_A": [5.982, 5.982, 5.982], "face": "(110)", "cells_in_the_ending": 1, "outer_planes_before_relaxing": "Ag, Ag₂O₂ at 1.0 Å, P₂O₄ at 2.1 Å (the cut goes through a plane of Ag₂, and leaves it partly filled, with Ag)", "on_the_relaxed_bare_face": "each element's outermost atom lies at a depth of 0.0 Å for Ag, 0.2 Å for O and 1.3 Å for P", "hse06_gap_eV": 1.77, "r2scan_rvv10_gap_without_spin_orbit_coupling_eV": 0.56, "spin_orbit_coupling_included": true, "bare_ionisation_energy_eV": 6.37, "bare_electron_affinity_eV": 4.6}, "film": {"formula": "CuAlO2", "space_group": "R-3m", "lattice_lengths_A": [2.834, 2.834, 16.945], "face": "(01-12)", "cells_in_the_ending": 1, "outer_planes_before_relaxing": "O, CuAl at 0.5 Å, O at 1.0 Å, O at 2.4 Å", "on_the_relaxed_bare_face": "each element's outermost atom lies at a depth of 0.0 Å for O, 0.5 Å for Cu and 0.5 Å for Al", "note": "The lattice lengths are the unstrained crystal's, and the bare levels the strained film's.", "hse06_gap_eV": 3.5, "r2scan_rvv10_gap_without_spin_orbit_coupling_eV": 2.24, "spin_orbit_coupling_included": true, "bare_ionisation_energy_eV": 5.82, "bare_electron_affinity_eV": 2.33}, "fit": "3 cells of CuAlO₂(01-12) on 1 of Ag₃PO₄(110), with [01-1-1] along [001], in 50.6 Å² and 192 atoms; the film is strained by +1.7% and −0.5% in the plane and −0.4% along its normal", "values": {"valence_offset_eV": 0.59, "conduction_offset_eV": 2.32, "work_of_separation_J_per_m2": 1.2, "shortest_distance_across_A": 1.89, "interface_dipole_eV": 0.04, "alignment": "staggered (type II), with the lower conduction edge in Ag₃PO₄ and the higher valence edge in CuAlO₂"}, "standard_errors": {"valence_offset_eV": 0.2, "conduction_offset_eV": 0.2, "interface_dipole_eV": 0.2}, "definitions": {"valence_offset_eV": "The film's valence edge less the substrate's.", "conduction_offset_eV": "The film's conduction edge less the substrate's.", "work_of_separation_J_per_m2": "The energy to part the interface into two relaxed slabs, with the film still strained.", "shortest_distance_across_A": "The shortest distance between an atom of the substrate and one of the film.", "interface_dipole_eV": "How far joining raises the film's levels against the substrate's, from where a common vacuum level puts them.", "standard_errors": "Rough allowances for tied endings, a field in a slab, charge in r²SCAN's bands or a semimetal's gap on the k-mesh. They aren't statistical, and leave out the method's own error."}, "search": ["the learned potential PET-MAD, with D3's dispersion, relaxed 32 placings, and has a work of separation of 1.24 J/m² for this one", "Ag₃PO₄ ends, before relaxing and in one cell of its face, in Ag, Ag₂O₂ at 1.0 Å, P₂O₄ at 2.1 Å (the cut goes through a plane of Ag₂, and leaves it partly filled, with Ag)", "CuAlO₂ ends, before relaxing and in one cell of its face, in O, CuAl at 0.5 Å, O at 1.0 Å, O at 2.4 Å"], "other_endings": [], "bonding": "shortest distance across 1.89 Å (Al–O, the film's atom first); contacts within 1.17 times their covalent radii and 0.7 Å of both atoms' shortest: Al–O 4.0 per nm² at 1.89–1.94 Å, Cu–Ag 7.9 per nm² at 2.54–2.69 Å, Al–Ag 2.0 per nm² at 3.04 Å", "structure": {"cell_A": [[5.982, 0.0, 0.0], [0.0, 8.46, 0.0], [0.0, 0.0, 56.0]], "symbols": "Ag O O Ag Ag P P O O O O Ag Ag O O Ag Ag O O Ag Ag P P O O O O Ag Ag O O Ag Ag O O Ag Ag P P O O O O Ag Ag O O Ag Ag O O Ag Ag P P O O O O Ag Ag O O Ag Ag O O Ag Ag P P O O O O Ag Ag O O Ag Ag O O Ag Ag P P O O O O Ag Ag O O Ag O Cu Al O O Cu Al O O Cu Al O O Cu Al O O Cu Al O O Cu Al O O Cu Al O O Cu Al O O Cu Al O O Cu Al O O Cu Al O O Cu Al O O Cu Al O O Cu Al O O Cu Al O O Cu Al O O Cu Al O O Cu Al O O Cu Al O O Cu Al O O Cu Al O O Cu Al O O Cu Al O O Cu Al O", "substrate_atoms": 96, "positions_from_the_learned_potential_A": [[5.54, 6.86, 6.59], [4.98, 4.51, 6.87], [1.56, 8.36, 6.8], [5.74, 1.02, 7.36], [3.03, 3.54, 7.25], [5.96, 4.26, 8.04], [2.69, 8.44, 7.84], [3.57, 7.17, 7.81], [3.6, 1.22, 7.59], [0.92, 3.06, 7.77], [0.85, 5.51, 8.29], [3.13, 5.5, 9.24], [5.92, 7.22, 9.36], [5.11, 3.98, 9.33], [2.06, 0.13, 9.27], [4.88, 1.98, 10.07], [1.93, 2.2, 10.05], [5.07, 8.46, 11.02], [2.11, 4.24, 11.0], [5.95, 5.13, 11.28], [2.92, 7.51, 11.21], [0.0, 0.0, 12.28], [2.99, 4.23, 12.28], [3.88, 2.97, 12.28], [3.88, 5.49, 12.28], [0.89, 7.2, 12.28], [0.89, 1.26, 12.28], [2.99, 1.06, 13.34], [0.0, 3.17, 13.34], [5.09, 0.0, 13.55], [2.1, 4.23, 13.55], [4.49, 6.34, 14.4], [1.5, 6.34, 14.4], [5.09, 4.23, 15.25], [2.1, 0.0, 15.25], [0.0, 1.06, 15.45], [2.99, 3.17, 15.45], [0.0, 4.23, 16.51], [2.99, 0.0, 16.51], [3.88, 7.2, 16.51], [3.88, 1.26, 16.51], [0.89, 2.97, 16.51], [0.89, 5.49, 16.51], [2.99, 5.29, 17.57], [0.0, 7.4, 17.57], [5.09, 4.23, 17.78], [2.1, 0.0, 17.78], [4.49, 2.11, 18.63], [1.5, 2.11, 18.63], [5.09, 0.0, 19.48], [2.1, 4.23, 19.48], [0.0, 5.29, 19.68], [2.99, 7.4, 19.68], [0.0, 0.0, 20.74], [2.99, 4.23, 20.74], [3.88, 2.97, 20.74], [3.88, 5.49, 20.74], [0.89, 7.2, 20.74], [0.89, 1.26, 20.74], [2.99, 1.06, 21.8], [0.0, 3.17, 21.8], [5.09, 0.0, 22.0], [2.1, 4.23, 22.0], [4.49, 6.34, 22.86], [1.5, 6.34, 22.86], [5.09, 4.23, 23.71], [2.1, 0.0, 23.71], [0.0, 1.06, 23.91], [2.99, 3.17, 23.91], [0.0, 4.23, 24.97], [2.99, 0.0, 24.97], [3.88, 7.2, 24.97], [3.88, 1.26, 24.97], [0.89, 2.97, 24.97], [0.89, 5.49, 24.97], [3.0, 5.15, 25.95], [5.96, 7.53, 26.01], [5.08, 4.19, 26.24], [2.08, 8.43, 26.23], [4.82, 1.87, 27.08], [1.65, 2.02, 27.26], [5.16, 0.23, 28.84], [1.78, 4.28, 27.8], [5.83, 5.58, 28.13], [3.57, 7.42, 27.73], [0.39, 0.08, 29.79], [2.73, 4.24, 29.05], [3.67, 3.01, 28.89], [3.64, 5.5, 29.04], [0.32, 7.23, 30.62], [1.7, 0.12, 28.98], [3.23, 1.32, 30.43], [5.8, 3.36, 29.76], [0.41, 1.3, 30.76], [1.88, 4.16, 30.32], [2.95, 7.0, 30.6], [0.14, 7.07, 49.41], [1.95, 7.06, 48.96], [5.12, 5.66, 48.88], [3.81, 7.06, 48.57], [5.33, 5.65, 47.04], [1.17, 5.65, 46.6], [4.14, 7.07, 46.63], [2.97, 5.65, 46.15], [4.56, 7.07, 44.77], [0.4, 7.06, 44.28], [3.39, 5.66, 44.28], [2.21, 7.06, 43.77], [3.87, 5.66, 42.44], [5.68, 5.65, 41.93], [2.69, 7.07, 41.93], [1.52, 5.65, 41.43], [3.17, 7.07, 40.09], [4.99, 7.06, 39.58], [2.0, 5.66, 39.59], [0.82, 7.06, 39.08], [2.48, 5.66, 37.75], [4.29, 5.65, 37.24], [1.3, 7.07, 37.24], [0.12, 5.66, 36.76], [1.73, 7.06, 35.39], [3.53, 7.05, 34.9], [0.53, 5.67, 34.89], [5.34, 7.05, 34.43], [0.92, 5.62, 33.0], [2.78, 5.53, 32.68], [5.7, 7.06, 32.45], [4.56, 5.63, 32.13], [0.14, 1.43, 49.41], [1.95, 1.42, 48.96], [5.12, 0.02, 48.88], [3.81, 1.42, 48.57], [5.33, 0.02, 47.04], [1.17, 0.01, 46.6], [4.14, 1.43, 46.63], [2.97, 0.01, 46.15], [4.56, 1.43, 44.77], [0.4, 1.42, 44.28], [3.39, 0.02, 44.28], [2.21, 1.42, 43.77], [3.87, 0.02, 42.44], [5.68, 0.01, 41.93], [2.69, 1.43, 41.93], [1.52, 0.01, 41.43], [3.17, 1.43, 40.09], [4.99, 1.42, 39.58], [2.0, 0.02, 39.59], [0.82, 1.42, 39.08], [2.48, 0.02, 37.75], [4.29, 0.01, 37.24], [1.3, 1.43, 37.24], [0.12, 0.01, 36.75], [1.73, 1.42, 35.39], [3.53, 1.43, 34.9], [0.51, 0.01, 34.88], [5.34, 1.44, 34.43], [0.93, 0.0, 33.05], [2.76, 0.04, 32.74], [5.71, 1.43, 32.51], [4.51, 0.02, 32.22], [0.14, 4.25, 49.41], [1.95, 4.24, 48.96], [5.12, 2.84, 48.88], [3.81, 4.24, 48.57], [5.33, 2.84, 47.04], [1.17, 2.83, 46.6], [4.14, 4.25, 46.63], [2.97, 2.83, 46.15], [4.56, 4.25, 44.77], [0.4, 4.24, 44.28], [3.39, 2.84, 44.28], [2.21, 4.24, 43.77], [3.87, 2.84, 42.44], [5.68, 2.83, 41.93], [2.69, 4.25, 41.93], [1.52, 2.83, 41.43], [3.17, 4.25, 40.09], [4.99, 4.24, 39.58], [2.0, 2.84, 39.59], [0.82, 4.24, 39.08], [2.48, 2.84, 37.75], [4.29, 2.83, 37.24], [1.3, 4.25, 37.24], [0.13, 2.83, 36.76], [1.72, 4.25, 35.39], [3.52, 4.24, 34.93], [0.55, 2.82, 34.89], [5.33, 4.24, 34.5], [0.93, 2.87, 33.01], [2.77, 2.9, 32.55], [5.61, 4.25, 32.68], [4.59, 2.86, 32.09]], "relaxed_positions_A": [[5.54, 6.86, 6.59], [4.98, 4.51, 6.87], [1.56, 8.36, 6.8], [5.74, 1.02, 7.36], [3.03, 3.54, 7.25], [5.96, 4.26, 8.04], [2.69, 8.44, 7.84], [3.57, 7.17, 7.81], [3.6, 1.22, 7.59], [0.92, 3.06, 7.77], [0.85, 5.51, 8.29], [3.13, 5.5, 9.24], [5.92, 7.22, 9.36], [5.11, 3.98, 9.33], [2.06, 0.13, 9.27], [4.88, 1.98, 10.07], [1.93, 2.2, 10.05], [5.07, 8.46, 11.02], [2.11, 4.24, 11.0], [5.95, 5.13, 11.28], [2.92, 7.51, 11.21], [0.0, 0.0, 12.28], [2.99, 4.23, 12.28], [3.88, 2.97, 12.28], [3.88, 5.49, 12.28], [0.89, 7.2, 12.28], [0.89, 1.26, 12.28], [2.99, 1.06, 13.34], [0.0, 3.17, 13.34], [5.09, 0.0, 13.55], [2.1, 4.23, 13.55], [4.49, 6.34, 14.4], [1.5, 6.34, 14.4], [5.09, 4.23, 15.25], [2.1, 0.0, 15.25], [0.0, 1.06, 15.45], [2.99, 3.17, 15.45], [0.0, 4.23, 16.51], [2.99, 0.0, 16.51], [3.88, 7.2, 16.51], [3.88, 1.26, 16.51], [0.89, 2.97, 16.51], [0.89, 5.49, 16.51], [2.99, 5.29, 17.57], [0.0, 7.4, 17.57], [5.09, 4.23, 17.78], [2.1, 0.0, 17.78], [4.49, 2.11, 18.63], [1.5, 2.11, 18.63], [5.09, 0.0, 19.48], [2.1, 4.23, 19.48], [0.0, 5.29, 19.68], [2.99, 7.4, 19.68], [0.0, 0.0, 20.74], [2.99, 4.23, 20.74], [3.88, 2.97, 20.74], [3.88, 5.49, 20.74], [0.89, 7.2, 20.74], [0.89, 1.26, 20.74], [2.99, 1.06, 21.8], [0.0, 3.17, 21.8], [5.09, 0.0, 22.0], [2.1, 4.23, 22.0], [4.49, 6.34, 22.86], [1.5, 6.34, 22.86], [5.09, 4.23, 23.71], [2.1, 0.0, 23.71], [0.0, 1.06, 23.91], [2.99, 3.17, 23.91], [0.0, 4.23, 24.97], [2.99, 0.0, 24.97], [3.88, 7.2, 24.97], [3.88, 1.26, 24.97], [0.89, 2.97, 24.97], [0.89, 5.49, 24.97], [3.0, 5.16, 25.95], [5.95, 7.54, 26.01], [5.08, 4.2, 26.24], [2.08, 8.43, 26.23], [4.7, 1.87, 27.09], [1.54, 2.0, 27.29], [5.02, 0.25, 28.94], [1.81, 4.26, 27.78], [5.85, 5.58, 28.11], [3.53, 7.43, 27.76], [0.32, 0.08, 29.79], [2.75, 4.24, 29.03], [3.69, 3.0, 28.92], [3.66, 5.5, 29.03], [0.31, 7.22, 30.62], [1.56, 0.11, 28.89], [3.16, 1.31, 30.44], [5.78, 3.37, 29.79], [0.42, 1.3, 30.77], [1.87, 4.18, 30.29], [2.88, 6.98, 30.59], [0.14, 7.06, 49.42], [1.95, 7.06, 48.97], [5.12, 5.65, 48.89], [3.81, 7.06, 48.58], [5.33, 5.65, 47.05], [1.17, 5.65, 46.61], [4.14, 7.06, 46.64], [2.97, 5.65, 46.16], [4.57, 7.06, 44.78], [0.4, 7.06, 44.29], [3.39, 5.65, 44.29], [2.22, 7.06, 43.78], [3.87, 5.66, 42.45], [5.69, 5.65, 41.94], [2.7, 7.06, 41.94], [1.52, 5.65, 41.43], [3.18, 7.07, 40.1], [4.99, 7.06, 39.59], [2.0, 5.65, 39.59], [0.83, 7.06, 39.08], [2.48, 5.66, 37.75], [4.3, 5.65, 37.24], [1.31, 7.06, 37.24], [0.13, 5.66, 36.76], [1.74, 7.06, 35.39], [3.55, 7.05, 34.92], [0.54, 5.67, 34.9], [5.35, 7.05, 34.44], [0.94, 5.62, 33.01], [2.79, 5.55, 32.69], [5.7, 7.06, 32.46], [4.58, 5.63, 32.15], [0.14, 1.42, 49.42], [1.95, 1.42, 48.97], [5.12, 0.01, 48.89], [3.81, 1.42, 48.58], [5.33, 0.01, 47.05], [1.17, 0.01, 46.61], [4.14, 1.42, 46.64], [2.97, 0.01, 46.16], [4.57, 1.42, 44.78], [0.4, 1.42, 44.29], [3.39, 0.01, 44.29], [2.22, 1.42, 43.78], [3.87, 0.02, 42.45], [5.69, 0.01, 41.94], [2.7, 1.42, 41.94], [1.52, 0.01, 41.43], [3.18, 1.43, 40.1], [4.99, 1.42, 39.59], [2.0, 0.01, 39.59], [0.83, 1.42, 39.08], [2.48, 0.02, 37.75], [4.3, 0.01, 37.24], [1.31, 1.42, 37.24], [0.13, 0.01, 36.75], [1.74, 1.42, 35.39], [3.55, 1.44, 34.92], [0.52, 0.01, 34.89], [5.36, 1.44, 34.44], [0.95, -0.0, 33.06], [2.77, 0.03, 32.72], [5.72, 1.43, 32.52], [4.53, 0.03, 32.23], [0.14, 4.24, 49.42], [1.95, 4.24, 48.97], [5.12, 2.83, 48.89], [3.81, 4.24, 48.58], [5.33, 2.83, 47.05], [1.17, 2.83, 46.61], [4.14, 4.24, 46.64], [2.97, 2.83, 46.16], [4.57, 4.24, 44.78], [0.4, 4.24, 44.29], [3.39, 2.83, 44.29], [2.22, 4.24, 43.78], [3.87, 2.84, 42.45], [5.69, 2.83, 41.94], [2.7, 4.24, 41.94], [1.52, 2.83, 41.43], [3.18, 4.25, 40.1], [4.99, 4.24, 39.59], [2.0, 2.83, 39.59], [0.83, 4.24, 39.08], [2.48, 2.84, 37.75], [4.3, 2.83, 37.24], [1.31, 4.24, 37.24], [0.13, 2.83, 36.76], [1.73, 4.25, 35.39], [3.53, 4.24, 34.95], [0.56, 2.82, 34.9], [5.34, 4.24, 34.51], [0.95, 2.87, 33.02], [2.79, 2.89, 32.58], [5.62, 4.25, 32.69], [4.6, 2.86, 32.11]], "largest_force_eV_per_A": 0.026}, "notes_on_the_results": {"warnings": ["Ag₃PO₄'s bare levels, and so the dipole, are those of its partly filled plane, and may be far from a real surface's. So may the line-up, where the crystals hardly bond.", "The slab of CuAlO₂ carries a field, by which its levels are put 0.15 eV higher at the interface than in its middle. The values are less sure for that.", "In r²SCAN's narrower gaps the two crystals' bands overlap, so charge that passes between them may make the offsets too small.", "The joined cell has rearranged, moving an atom of O in Ag₃PO₄ by 1.9 Å, and another search could end elsewhere.", "Alone, the slab of Ag₃PO₄ has rearranged, moving an atom of Ag by 1.4 Å, much as in the joined cell. Its bare levels are that slab's, and the work is measured against it."]}, "run_times": ["structure search with the learned potential PET-MAD and D3 (192 atoms): 627 s on 16 vCPUs (AMD EPYC).", "r²SCAN+rVV10 potentials and edges of a bulk crystal in our DFT code, 2 runs (4 to 16 atoms): 5 to 12 s each on 16 vCPUs (AMD EPYC, Intel Xeon).", "HSE06 band edges of a bulk crystal in our DFT code, 2 runs (4 to 16 atoms): 6 to 15 s each on 16 vCPUs (AMD EPYC).", "r²SCAN+rVV10 relaxation of a slab in our DFT code, 3 runs (96 to 192 atoms): 60 to 355 s each on 16 vCPUs (AMD EPYC, Intel Xeon).", "r²SCAN+rVV10 single point of a slab in our DFT code, 3 runs (96 to 192 atoms): 51 to 673 s each on 16 vCPUs (Intel Xeon)."]}